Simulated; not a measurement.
{"material": "amorphous Ge₄₀Si₁₉Te₃₂.₈S₈.₂", "family": "chalcogenide glasses", "design": {"Ge": 40, "As": 0, "Sb": 0, "Si": 19, "Ga": 0, "chalcogens": {"Te": 80, "S": 20}}, "nominal_atomic_percent": {"Ge": 40, "Si": 19, "Te": 32.8, "S": 8.2}, "method": "One small cell of this glass, which a learned potential quenched from the melt. r²SCAN-D3 in the DFT code relaxed the atoms without spin, in a cell whose volume the potential had set, and HSE06 was run on the result. A gap lies between a cell's highest filled and lowest empty levels at Γ. The gap without tail states leaves about four orbitals per hundred atoms out of each band. The formation energy is from the elements' crystals, with no correction. The quench is many orders of magnitude faster than any real melt's, and the glass has no hydrogen or pores, so a deposited film may be denser or lighter. This composition may crystallise or unmix when it is really melted. In tests r²SCAN-D3 lowered the potential's resting cells by 20 to 75 meV/atom, so the potential's structures are approximate.", "check_against_measurements": "None of these values has been checked against measurements.", "atoms_in_the_cell": {"Ge": 32, "S": 7, "Si": 15, "Te": 26}, "shows_crystalline_order": false, "formation_energy_ev_per_atom": 0.025, "r2scan_gap_ev": 0.364, "r2scan_gap_without_tail_states_ev": 1.204, "hse06_gap_ev": 0.499, "hse06_gap_without_tail_states_ev": 1.512, "relaxation": {"converged": true, "steps": 11, "energy_change_ev": -2.42, "largest_force_left_ev_per_angstrom": 0.032}, "structure_from_the_learned_potential": {"cubic_cell_side_angstrom": 13.239, "positions_angstrom": {"Ge": [[9.547, 9.2, 13.042], [9.251, 11.325, 4.387], [9.848, 5.263, 11.649], [5.618, 4.056, 4.962], [7.143, 7.727, 2.932], [0.455, 8.71, 12.902], [12.546, 10.494, 2.923], [0.384, 4.459, 12.303], [0.398, 0.258, 0.897], [10.335, 13.167, 3.15], [6.112, 5.763, 12.673], [12.768, 12.973, 3.13], [0.389, 1.743, 4.3], [0.872, 4.295, 7.112], [13.14, 3.701, 2.847], [3.866, 8.296, 4.848], [4.532, 1.663, 13.209], [6.969, 1.815, 12.459], [7.507, 10.231, 3.033], [8.153, 1.102, 6.903], [4.334, 4.647, 2.849], [1.986, 11.597, 0.222], [13.007, 1.954, 6.696], [0.903, 2.744, 0.792], [5.217, 0.702, 9.398], [3.444, 1.679, 10.916], [8.048, 10.964, 0.696], [9.643, 2.122, 4.117], [6.604, 2.461, 8.423], [0.513, 6.196, 3.203], [0.358, 5.817, 9.172], [11.762, 10.033, 0.591]], "S": [[0.404, 9.151, 6.51], [6.829, 8.957, 7.397], [10.28, 7.91, 3.312], [9.212, 6.824, 10.026], [9.209, 10.209, 9.649], [8.807, 1.644, 0.598], [2.248, 9.406, 9.147]], "Si": [[11.497, 6.342, 4.176], [3.691, 10.784, 9.885], [1.058, 10.678, 7.843], [10.918, 9.634, 4.436], [9.526, 12.902, 0.888], [10.06, 8.598, 10.748], [3.173, 2.828, 1.623], [8.64, 11.903, 6.619], [11.499, 8.997, 6.608], [5.724, 7.455, 6.33], [6.123, 11.404, 12.601], [5.007, 3.917, 7.315], [6.426, 10.968, 6.739], [4.697, 11.967, 8.102], [10.337, 10.705, 7.871]], "Te": [[11.589, 12.482, 12.602], [7.468, 5.991, 5.135], [2.976, 1.408, 3.735], [5.084, 9.396, 11.476], [10.515, 4.278, 2.782], [10.375, 2.635, 6.63], [6.558, 4.072, 1.461], [1.413, 9.001, 2.751], [5.347, 10.968, 4.381], [2.348, 5.485, 10.973], [2.672, 12.159, 6.556], [2.889, 2.66, 7.819], [12.318, 12.209, 8.473], [8.347, 6.948, 0.616], [12.024, 3.858, 10.251], [12.537, 8.595, 10.338], [4.552, 7.349, 2.351], [6.993, 1.765, 4.503], [2.237, 5.74, 5.271], [11.144, 6.452, 6.691], [4.85, 6.2, 8.352], [7.248, 12.886, 10.827], [4.507, 12.451, 1.041], [7.418, 3.835, 10.763], [12.407, 6.417, 0.394], [2.094, 12.576, 10.902]]}}, "structure_relaxed_by_dft": {"cubic_cell_side_angstrom": 13.239, "positions_angstrom": {"Ge": [[9.553, 9.525, 13.033], [9.261, 11.313, 4.258], [10.078, 5.358, 11.903], [5.52, 3.785, 4.944], [7.515, 7.653, 3.069], [0.653, 8.829, 12.947], [12.675, 10.603, 2.977], [0.453, 4.474, 12.447], [0.42, 0.279, 0.883], [10.306, 0.027, 3.134], [5.998, 6.027, 12.654], [12.763, 13.072, 3.17], [0.323, 1.699, 4.513], [0.828, 4.436, 7.199], [13.179, 3.632, 3.051], [3.714, 8.037, 5.144], [4.331, 1.729, 13.144], [6.824, 2.287, 12.901], [7.499, 10.237, 2.926], [7.807, 0.846, 6.616], [4.466, 4.604, 2.816], [1.916, 11.596, 0.034], [12.925, 2.094, 6.906], [0.85, 2.77, 0.956], [5.283, 0.706, 9.182], [3.423, 1.804, 10.551], [8.002, 11.246, 0.687], [9.485, 2.211, 4.036], [6.841, 2.421, 8.294], [0.645, 6.148, 3.101], [0.528, 5.91, 9.385], [11.869, 10.13, 0.649]], "S": [[0.393, 8.85, 6.568], [6.935, 8.629, 7.303], [10.364, 7.94, 3.249], [9.364, 6.903, 10.271], [9.124, 10.285, 9.542], [9.037, 1.91, 0.316], [2.311, 9.303, 9.144]], "Si": [[11.584, 6.354, 4.109], [3.681, 10.786, 9.841], [1.106, 10.461, 7.741], [10.997, 9.692, 4.362], [9.502, 13.155, 0.874], [10.108, 8.824, 10.784], [3.129, 2.77, 1.8], [8.562, 11.714, 6.493], [11.467, 8.932, 6.544], [5.701, 7.103, 6.356], [6.107, 11.565, 12.509], [4.929, 3.563, 7.293], [6.436, 10.635, 6.68], [4.791, 11.823, 8.047], [10.297, 10.632, 7.795]], "Te": [[11.569, 12.574, 12.649], [7.471, 5.445, 5.453], [2.958, 1.462, 3.994], [5.081, 9.487, 11.511], [10.569, 4.331, 2.71], [10.122, 2.43, 6.588], [6.755, 4.413, 1.503], [1.37, 9.003, 2.743], [5.35, 10.865, 4.362], [2.527, 5.4, 11.254], [2.716, 12.023, 6.584], [2.662, 2.444, 7.667], [12.387, 12.125, 7.947], [8.387, 7.274, 0.484], [12.175, 3.863, 10.392], [12.542, 8.947, 10.405], [4.563, 7.254, 2.66], [6.826, 1.543, 4.103], [2.282, 5.552, 5.217], [10.994, 6.432, 6.618], [4.81, 5.857, 8.391], [7.136, 13.184, 10.904], [4.39, 12.515, 0.95], [7.073, 4.116, 11.03], [12.275, 6.449, 0.239], [2.085, 12.616, 10.743]]}}, "run_times": ["a learned potential's quench at 0.5 K/ps in LAMMPS, 4 melts to a run, 4 runs (399 to 400 atoms): 5,555 to 6,778 s each on 4 vCPUs (AMD EPYC).", "a learned potential's quench of 6 small cells in LAMMPS (80 atoms): 251 s on 4 vCPUs (Intel Xeon).", "r²SCAN-D3 relaxation, 6 runs (78 to 80 atoms): 108 to 264 s each on 16 vCPUs (AMD EPYC, Intel Xeon).", "r²SCAN-D3 single point, 6 runs (78 to 80 atoms): 8 to 12 s each on 16 vCPUs (AMD EPYC).", "HSE06 single point, 6 runs (78 to 80 atoms): 30 to 83 s each on 16 vCPUs (AMD EPYC, Intel Xeon)."]}